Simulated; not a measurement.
{"formula": "Gd2TiMoO8", "space_group": "I-4", "property": "band gap", "method": {"name": "HSE06, without phonons or spin–orbit coupling", "program": "dft", "known_error": "In our tests on 25 oxides of early transition metals to which it gave 2 to 4 eV, HSE06 missed the measured gap, mostly an edge of absorption, by 0.4 eV on average, and was usually too wide."}, "notes": ["The least direct gap is taken within one spin.", "HSE06 with spin–orbit coupling isn't set up here for magnets.", "Coordinates of k are in the reciprocal axes of the conventional cell.", "The remaining notes are on the crystal's structure and ground state.", "r²SCAN can choose the wrong magnetic order, or give one to a crystal that really has none."], "structure": {"cell": {"a": 5.187, "c": 11.177}, "sites": [["Gd", "2a", 0, 0, 0], ["Gd", "2c", 0, 0.5, 0.25], ["Ti", "2b", 0, 0, 0.5], ["Mo", "2d", 0, 0.5, 0.75], ["O", "8g", 0.1574, 0.2537, 0.8333], ["O", "8g", 0.1659, 0.7488, 0.4121]], "relaxed_in": "r²SCAN", "starting_structure": "a guess, made by putting other elements into another crystal's structure, and relaxing or resizing it with learned potentials"}, "values": {"band_gap_eV": 3.86, "gap_type": "between opposite spins", "valence_top_at": "zone-boundary point k = (0, 0, 1)", "conduction_bottom_at": "zone-boundary point k = (0.5, 0.5, 0)", "least_direct_gap_eV": 3.91, "least_direct_gap_at": "zone-boundary point k = (0, 0, 1)", "band_gap_with_spin_orbit_eV": null}, "ground_state": {"method": "r²SCAN", "program": "dft", "energy_above_hull_meV_per_atom": 0, "band_gap_eV": 2.82, "magnetic_order": "ferrimagnetic"}, "notes_on_the_results": {"notes": ["The valence top is in the spin of the positive moments, and the conduction bottom in the other.", "The remaining notes are on the crystal's structure and ground state.", "Its opposed Gd moments are equal, as in an antiferromagnet, and it counts as ferrimagnetic only because no symmetry relates their sites."]}, "run_times": {"this_property": ["HSE06 single point with band energies (12 atoms, 4×4×4 k-mesh, bands at 1 k-point, spin-polarised): 19 s on 16 vCPUs (AMD EPYC)."]}}